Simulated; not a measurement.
{"material": "Im-3m Fe(110) on Pm-3m K₃AuO(110)", "family": "metals on semiconductors and insulators", "design": {"substrate": "K3AuO", "film": "Fe", "fit": 1}, "method": "One abrupt interface between two stoichiometric slabs in vacuum, at 0 K, with the film strained to the substrate. Indices are on the axes of each space group's standard setting. Each crystal was relaxed beforehand in r²SCAN+rVV10 in VASP. The learned potential PET-MAD ranked its faces and endings, and with D3 chose the arrangement, and but for magnetic metals and some other magnets set the film's thinning and inner displacements and each slab's far face, which DFT holds as they are. r²SCAN+rVV10 in our DFT code (PAW, 480 eV, dipole correction) relaxed up to 6 Å on each side of the interface, and the same atoms of each slab alone, for up to three pairs of endings. The values are those of the pair with the highest work of separation less the cost of its two cuts, which is the potential's less what the bare slabs gain in DFT. Band edges are those of the unstrained bulk crystals in HSE06, plus any spin–orbit shift from r²SCAN in VASP, lined up by the atoms' potentials in each slab's middle, and followed to the interface along any field there.", "check_against_measurements": {"summary": "The barriers were compared with published measurements on 249 pairs, whatever face was measured and with a pair's two barriers related by its measured gap, and were 0.45 eV off for electrons and 0.53 for holes (root mean square), with the largest misses on wide gaps. Their differences between two substrates under one metal beat predicting none, though for electrons only narrowly without the gaps of over 5 eV, but those between two metals on one substrate didn't: they were 0.44 eV off against 0.38, though 70% of those measured at 0.2 eV or more had the right sign. The works were compared with those of 62 pairs, mostly from liquid drops on ceramics or glass and then raised by 28% (the median by which the solid metals' calculated surface energies exceed their liquids' measured surface tensions), and were 0.76 J/m² too high on average, most of all on nitrides, SiC and diamond, and their differences were worse than predicting none (1.04 against 0.54 J/m²). The dipole is unchecked. Where two metals' barriers were calculated to differ by 0.65 eV or more, the measured difference was typically a third of that, so a ranking of metals is the calculation's, and may not hold in real contacts. The 25 electron barriers that were calculated at 0.6 eV or less, with 1.5 eV or more for holes, were 0.5 eV too low on average. About a fifth of the library was added after this comparison: most of its magnets, ordered alloys and semimetals, every crystal of over 24 atoms, and those with Pr, Nd or a noble gas. Eleven electron barriers with those metals, seven of them Cr's, were then 0.77 eV off, or 0.43 without Cr on BN, which was 2.2 eV too low. Three more were stopped unfinished.", "properties": {"electron barrier": {"bar": "missed, with an error in a change of substrate of 0.63 eV, against a bar of 0.40 and 1.31 for predicting no change", "least_change_taken_as_resolved": "0.65 eV"}, "hole barrier": {"bar": "missed, with an error in a change of substrate of 0.80 eV, against a bar of 0.40 and 1.71 for predicting no change", "least_change_taken_as_resolved": "0.8 eV"}}, "failed": {"a barrier's change between two metals on one substrate": "an error of 0.44 eV, against a bar of 0.40 and 0.38 for predicting no change", "work of separation": "an error in a change of 1.04 J/m², against a bar of 0.45 and 0.54 for predicting no change"}}, "known_limit": "Against measurements of liquid metals on crystals with a gap, this method's works of separation did worse than predicting no change. They are those of ideal, clean faces, and can be many times the measured ones, above all on diamond, SiC and nitrides.", "warnings": ["Nothing tests how far the two crystals would react in time, or whether this interface could be grown. Other faces, endings or oxygen contents can give very different values."], "caution": "Some of these results are doubtful; see the notes after them.", "substrate": {"formula": "K3AuO", "space_group": "Pm-3m", "lattice_lengths_A": [5.185, 5.185, 5.185], "face": "(110)", "cells_in_the_ending": 1, "outer_planes_before_relaxing": "K, KAuO at 1.8 Å (the cut goes through a plane of K₂, and leaves it partly filled, with K)", "on_the_relaxed_bare_face": "each element's outermost atom lies at a depth of 0.0 Å for K, 1.3 Å for O and 1.6 Å for Au", "hse06_gap_eV": 1.41, "r2scan_rvv10_gap_without_spin_orbit_coupling_eV": 0.65, "spin_orbit_coupling_included": true, "bare_ionisation_energy_eV": 2.37, "bare_electron_affinity_eV": 0.96}, "film": {"formula": "Fe", "space_group": "Im-3m", "lattice_lengths_A": [2.855, 2.855, 2.855], "face": "(110)", "cells_in_the_ending": 1, "outer_planes_before_relaxing": "Fe, Fe at 2.0 Å", "note": "The lattice lengths are the unstrained crystal's, and the bare levels the strained film's.", "bare_work_function_eV": 4.6}, "fit": "6 cells of Fe(110) on 1 of K₃AuO(110), with [1-1-1] along [001], in 38.0 Å² and 66 atoms; the film is strained by +4.9% and +4.9% in the plane and −5.3% along its normal", "values": {"electron_barrier_eV": 0.79, "hole_barrier_eV": 0.62, "work_of_separation_J_per_m2": 0.54, "shortest_distance_across_A": 3.08, "interface_dipole_eV": 2.85}, "standard_errors": {"electron_barrier_eV": 0.2, "hole_barrier_eV": 0.2, "interface_dipole_eV": 0.2}, "definitions": {"electron_barrier_eV": "The substrate's conduction edge less the Fermi level.", "hole_barrier_eV": "The Fermi level less the substrate's valence edge.", "work_of_separation_J_per_m2": "The energy to part the interface into two relaxed slabs, with the film still strained.", "shortest_distance_across_A": "The shortest distance between an atom of the substrate and one of the film.", "interface_dipole_eV": "How far joining raises the film's levels against the substrate's, from where a common vacuum level puts them.", "standard_errors": "Rough allowances for tied endings, a field in a slab, charge in r²SCAN's bands or a semimetal's gap on the k-mesh. They aren't statistical, and leave out the method's own error."}, "search": ["the learned potential PET-MAD, with D3's dispersion, relaxed 32 placings, and has a work of separation of 0.48 J/m² for this one", "K₃AuO ends, before relaxing and in one cell of its face, in K, KAuO at 1.8 Å (the cut goes through a plane of K₂, and leaves it partly filled, with K)", "the potential has no spin, and was given Cr in place of Fe", "in the search, ferromagnetic Fe kept its bulk's structure throughout"], "other_endings": [], "bonding": "shortest distance across 3.08 Å (Fe–K, the film's atom first); contacts within 1.17 times their covalent radii and 0.7 Å of both atoms' shortest: Fe–K 7.9 per nm² at 3.08–3.74 Å", "structure": {"cell_A": [[5.185, 0.0, 0.0], [0.0, 7.333, 0.0], [0.0, 0.0, 48.0]], "symbols": "K K Au O K K K Au O K K K Au O K K K Au O K K K Au O K K K Au O K Fe Fe Fe Fe Fe Fe Fe Fe Fe Fe Fe Fe Fe Fe Fe Fe Fe Fe Fe Fe Fe Fe Fe Fe Fe Fe Fe Fe Fe Fe Fe Fe Fe Fe Fe Fe", "substrate_atoms": 30, "positions_from_the_learned_potential_A": [[2.59, 2.06, 7.24], [0.0, 6.96, 8.6], [5.18, 3.42, 8.88], [2.59, 0.08, 8.63], [2.59, 5.34, 10.29], [2.59, 1.65, 10.68], [0.0, 3.67, 12.31], [0.0, 0.0, 12.31], [2.59, 3.67, 12.31], [2.59, 1.83, 14.14], [2.59, 5.5, 14.14], [0.0, 0.0, 15.98], [0.0, 3.67, 15.98], [2.59, 0.0, 15.98], [2.59, 5.5, 17.81], [2.59, 1.83, 17.81], [0.0, 3.67, 19.64], [0.0, 0.0, 19.64], [2.59, 3.67, 19.64], [2.59, 1.83, 21.48], [2.59, 5.5, 21.48], [0.03, 7.32, 23.37], [0.01, 3.67, 23.14], [2.53, 7.3, 23.32], [2.65, 5.22, 24.97], [2.7, 1.57, 25.38], [0.07, 3.06, 27.6], [5.15, 7.02, 26.71], [2.65, 3.63, 26.95], [2.56, 5.84, 28.14], [0.04, 2.53, 40.76], [0.9, 1.31, 38.85], [0.04, 2.53, 36.94], [0.9, 1.31, 35.03], [0.04, 2.53, 33.12], [0.9, 1.31, 31.21], [0.9, 4.97, 40.76], [1.76, 3.75, 38.85], [0.9, 4.97, 36.94], [1.76, 3.75, 35.03], [0.9, 4.97, 33.12], [1.76, 3.75, 31.21], [1.76, 0.08, 40.76], [2.63, 6.19, 38.85], [1.76, 0.08, 36.94], [2.63, 6.19, 35.03], [1.76, 0.08, 33.12], [2.63, 6.19, 31.21], [2.63, 2.53, 40.76], [3.49, 1.31, 38.85], [2.63, 2.53, 36.94], [3.49, 1.31, 35.03], [2.63, 2.53, 33.12], [3.49, 1.31, 31.21], [3.49, 4.97, 40.76], [4.36, 3.75, 38.85], [3.49, 4.97, 36.94], [4.36, 3.75, 35.03], [3.49, 4.97, 33.12], [4.36, 3.75, 31.21], [4.36, 0.08, 40.76], [0.04, 6.19, 38.85], [4.36, 0.08, 36.94], [0.04, 6.19, 35.03], [4.36, 0.08, 33.12], [0.04, 6.19, 31.21]], "relaxed_positions_A": [[2.59, 2.06, 7.24], [0.0, 6.96, 8.6], [5.18, 3.42, 8.88], [2.59, 0.08, 8.63], [2.59, 5.34, 10.29], [2.59, 1.65, 10.68], [0.0, 3.67, 12.31], [0.0, 0.0, 12.31], [2.59, 3.67, 12.31], [2.59, 1.83, 14.14], [2.59, 5.5, 14.14], [0.0, 0.0, 15.98], [0.0, 3.67, 15.98], [2.59, 0.0, 15.98], [2.59, 5.5, 17.81], [2.59, 1.83, 17.81], [0.0, 3.67, 19.64], [0.0, 0.0, 19.64], [2.59, 3.67, 19.64], [2.59, 1.83, 21.48], [2.59, 5.5, 21.48], [0.0, 7.37, 23.31], [0.01, 3.63, 23.17], [2.61, 7.31, 23.32], [2.62, 5.28, 24.94], [2.62, 1.66, 25.36], [0.03, 3.2, 27.67], [5.21, 7.15, 26.62], [2.62, 3.76, 26.93], [2.6, 5.93, 28.26], [0.02, 2.57, 40.8], [0.89, 1.35, 38.89], [0.02, 2.57, 36.98], [0.88, 1.36, 35.06], [0.03, 2.57, 33.1], [0.91, 1.34, 31.2], [0.89, 5.02, 40.8], [1.75, 3.8, 38.89], [0.89, 5.02, 36.98], [1.76, 3.79, 35.05], [0.89, 5.02, 33.11], [1.73, 3.81, 31.22], [1.75, 0.13, 40.8], [2.61, 6.24, 38.89], [1.75, 0.13, 36.98], [2.61, 6.24, 35.06], [1.73, 0.16, 33.14], [2.61, 6.25, 31.33], [2.61, 2.57, 40.8], [3.48, 1.35, 38.89], [2.61, 2.57, 36.98], [3.48, 1.36, 35.05], [2.62, 2.57, 33.09], [3.49, 1.35, 31.21], [3.48, 5.02, 40.8], [4.34, 3.8, 38.89], [3.48, 5.02, 36.98], [4.35, 3.79, 35.06], [3.49, 5.0, 33.14], [4.33, 3.81, 31.23], [4.34, 0.13, 40.8], [0.02, 6.24, 38.89], [4.34, 0.13, 36.98], [0.02, 6.24, 35.05], [4.33, 0.13, 33.11], [0.03, 6.24, 31.22]], "largest_force_eV_per_A": 0.061}, "notes_on_the_results": {"warnings": ["K₃AuO's bare levels, and so the dipole, are those of its partly filled plane, and may be far from a real surface's. So may the line-up, where the crystals hardly bond.", "The Fermi level has reached r²SCAN's own valence band, whose carriers hold it back, so the barriers are less sure. The edges are read just behind the relaxed atoms."]}, "run_times": ["structure search with the learned potential PET-MAD and D3 (66 atoms): 66 s on 16 vCPUs (AMD EPYC).", "r²SCAN+rVV10 potentials and edges of a bulk crystal in our DFT code (5 atoms): 5 s on 16 vCPUs (AMD EPYC).", "HSE06 band edges of a bulk crystal in our DFT code (5 atoms): 5 s on 16 vCPUs (AMD EPYC).", "r²SCAN+rVV10 relaxation of a slab in our DFT code, 3 runs (30 to 66 atoms): 41 to 806 s each on 16 vCPUs (AMD EPYC).", "r²SCAN+rVV10 single point of a slab in our DFT code, 3 runs (30 to 66 atoms): 86 to 400 s each on 16 vCPUs (Intel Xeon)."]}